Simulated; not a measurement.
{"series": "OH replaced by X (10.2 per nm², or 2 for each (1×1) cell of the unreconstructed face), on hydroxylated α-Al₂O₃(0001), with 15.3 bridging OH per nm²", "what_changes": "the halogen X", "about": "These values are gathered from the members' own records, and the series may have further members that aren't given here. A pair of members is compared in the methods that have both. The methods disagree on it if two put it in opposite orders, each by more than any stated margin, and it's otherwise too close to tell if one is within that margin. Signs are counted likewise. A percentage is null where the mean size is within the margin. Agreement between methods doesn't show that they're right.", "quantities": [{"quantity": "the mean energy of OH(surface) + HX(g) → X(surface) + H₂O(g), in eV", "methods_and_checks": ["r²SCAN+rVV10, on the lowest structures that a search on learned potentials and DFT's relaxations found. A mean or a change counts from the starting surface. RPBE, rev-vdW-DF2 and HSE06 are single points on the r²SCAN+rVV10 structures and lattice, and of those only rev-vdW-DF2 has dispersion. The cell keeps the untreated lattice, so a modified layer can be strained. Energies have no zero-point, thermal or spin–orbit terms, and none is a barrier. These values haven't been checked against measurements."], "members": [{"member": "F", "note": "The added atoms lie on the surface, and break none of its back bonds.", "r²SCAN+rVV10": -0.55, "RPBE": -0.65, "rev-vdW-DF2": -0.51, "HSE06": -0.57}, {"member": "Cl", "note": "Back bonds broken in the cell, besides those of the atoms that were exchanged: 13 (1 of them to the starting surface's bridging OH, NHₓ or F). Added atoms that lie beneath a neighbour: 3. Atoms other than H, N, O, S and halogens that lie over 1.2 Å from the starting places that they best match: 4 Al (up to 6.5 Å; 4 lifted by over 1.5 Å, and at most 5.0). New bonds among the surface's own atoms: 3 Al–O. New bonds to the starting surface's terminal groups aren't counted, though those can take part.", "r²SCAN+rVV10": 0.45, "RPBE": 0.05, "rev-vdW-DF2": 0.34, "HSE06": 0.3}, {"member": "Br", "note": "Back bonds broken in the cell, besides those of the atoms that were exchanged: 13 (1 of them to the starting surface's bridging OH, NHₓ or F). Added atoms that lie beneath a neighbour: 3. Atoms other than H, N, O, S and halogens that lie over 1.2 Å from the starting places that they best match: 4 Al (up to 6.7 Å; 4 lifted by over 1.5 Å, and at most 5.2). New bonds among the surface's own atoms: 3 Al–O. New bonds to the starting surface's terminal groups aren't counted, though those can take part.", "r²SCAN+rVV10": 0.49, "RPBE": 0.14, "rev-vdW-DF2": 0.39, "HSE06": 0.35}], "agreement": {"margin": 0.03, "all methods": {"on_each_member's_sign": {"agree": 3, "disagree": 0}, "on_each_pair's_order": {"agree": 3, "disagree": 0}}, "RPBE against r²SCAN+rVV10": {"on_each_member's_sign": {"agree": 3, "disagree": 0}, "on_each_pair's_order": {"agree": 3, "disagree": 0}, "mean_difference": -0.283, "mean_absolute_difference_as_percent_of_the_mean_size": 57.0, "mean_absolute_difference_in_changes_between_members_as_percent_of_their_mean_size": 28.8}, "rev-vdW-DF2 against r²SCAN+rVV10": {"on_each_member's_sign": {"agree": 3, "disagree": 0}, "on_each_pair's_order": {"agree": 3, "disagree": 0}, "mean_difference": -0.0567, "mean_absolute_difference_as_percent_of_the_mean_size": 16.8, "mean_absolute_difference_in_changes_between_members_as_percent_of_their_mean_size": 14.4}, "HSE06 against r²SCAN+rVV10": {"on_each_member's_sign": {"agree": 3, "disagree": 0}, "on_each_pair's_order": {"agree": 3, "disagree": 0}, "mean_difference": -0.103, "mean_absolute_difference_as_percent_of_the_mean_size": 20.8, "mean_absolute_difference_in_changes_between_members_as_percent_of_their_mean_size": 12.5}}}, {"quantity": "the rise of the vacuum level over the slab's inside, in eV", "methods_and_checks": [{"for": ["F"], "about": "r²SCAN+rVV10, on the lowest structures that a search on learned potentials and DFT's relaxations found. A mean or a change counts from the starting surface. RPBE, rev-vdW-DF2 and HSE06 are single points on the r²SCAN+rVV10 structures and lattice, and of those only rev-vdW-DF2 has dispersion. The cell keeps the untreated lattice, so a modified layer can be strained. Energies have no zero-point, thermal or spin–orbit terms, and none is a barrier. These values haven't been checked against measurements."}, {"for": ["Cl", "Br"], "about": "r²SCAN+rVV10, on the lowest structures that a search on learned potentials and DFT's relaxations found. A mean or a change counts from the starting surface. RPBE, rev-vdW-DF2 and HSE06 are single points on the r²SCAN+rVV10 structures and lattice, and of those only rev-vdW-DF2 has dispersion. The cell keeps the untreated lattice, so a modified layer can be strained. Energies have no zero-point, thermal or spin–orbit terms, and none is a barrier. These values haven't been checked against measurements. A rebuilt layer's shift of levels depends on the structure that its search ended in, which all the methods share. In 76 such layers a second search moved it by a mean 22% (0.24 eV) in r²SCAN+rVV10, and by up to 2 eV, with a change of sign. It moved 78 plain overlayers' shifts by a mean 4%, and seven of those by 0.05 to 0.5 eV."}], "members": [{"member": "F", "r²SCAN+rVV10": 2.56, "RPBE": 2.46, "rev-vdW-DF2": 2.47, "HSE06": 2.66}, {"member": "Cl", "r²SCAN+rVV10": 3.12, "RPBE": 3.05, "rev-vdW-DF2": 2.99, "HSE06": 3.2}, {"member": "Br", "r²SCAN+rVV10": 3.03, "RPBE": 2.93, "rev-vdW-DF2": 2.87, "HSE06": 3.08}], "agreement": {"margin": 0.03, "all methods": {"on_each_member's_sign": {"agree": 3, "disagree": 0}, "on_each_pair's_order": {"agree": 3, "disagree": 0}}, "RPBE against r²SCAN+rVV10": {"on_each_member's_sign": {"agree": 3, "disagree": 0}, "on_each_pair's_order": {"agree": 3, "disagree": 0}, "mean_difference": -0.09, "mean_absolute_difference_as_percent_of_the_mean_size": 3.1, "mean_absolute_difference_in_changes_between_members_as_percent_of_their_mean_size": 5.4}, "rev-vdW-DF2 against r²SCAN+rVV10": {"on_each_member's_sign": {"agree": 3, "disagree": 0}, "on_each_pair's_order": {"agree": 3, "disagree": 0}, "mean_difference": -0.127, "mean_absolute_difference_as_percent_of_the_mean_size": 4.4, "mean_absolute_difference_in_changes_between_members_as_percent_of_their_mean_size": 12.5}, "HSE06 against r²SCAN+rVV10": {"on_each_member's_sign": {"agree": 3, "disagree": 0}, "on_each_pair's_order": {"agree": 3, "disagree": 0}, "mean_difference": 0.0767, "mean_absolute_difference_as_percent_of_the_mean_size": 2.6, "mean_absolute_difference_in_changes_between_members_as_percent_of_their_mean_size": 8.9}}}, {"quantity": "the energy to take off AlX₃(g), in eV", "methods_and_checks": ["r²SCAN+rVV10. Each value is one local removal from the lowest structure that a search found, with ligands from within 5 Å. What stays behind was only relaxed, so a value is an upper bound, and can jump by several eV between members with the atom that was within reach and how well its hole heals. All the methods share those structures, so their agreement doesn't make such a jump a trend in etching. None has been checked against a measurement. RPBE, rev-vdW-DF2 and HSE06 are single points on the r²SCAN+rVV10 structures and lattice, and of those only rev-vdW-DF2 has dispersion. The cell keeps the untreated lattice, so a modified layer can be strained. Energies have no zero-point, thermal or spin–orbit terms, and none is a barrier."], "members": [{"member": "F", "note": "Bonds cut: 4 Al–O and 4 Al–F. It had 2 of its 3 ligands, and took 1 from other atoms.", "r²SCAN+rVV10": 4.81, "RPBE": 2.34, "rev-vdW-DF2": 3.98, "HSE06": 3.72}, {"member": "Cl", "note": "Bonds cut: 1 Al–O and 2 Al–Cl. It had 3 of its 3 ligands, but by the net change it left 1 of those behind, and took 1 from other atoms.", "r²SCAN+rVV10": 1.4, "RPBE": 0.36, "rev-vdW-DF2": 1.24, "HSE06": 0.85}, {"member": "Br", "note": "Bonds cut: 1 Al–O and 2 Al–Br. It had 3 of its 3 ligands, but by the net change it left 1 of those behind, and took 1 from other atoms.", "r²SCAN+rVV10": 1.23, "RPBE": -0.08, "rev-vdW-DF2": 1.08, "HSE06": 0.51}], "agreement": {"margin": 0.03, "all methods": {"on_each_member's_sign": {"agree": 2, "disagree": 1}, "on_each_pair's_order": {"agree": 3, "disagree": 0}}, "RPBE against r²SCAN+rVV10": {"on_each_member's_sign": {"agree": 2, "disagree": 1}, "on_each_pair's_order": {"agree": 3, "disagree": 0}, "mean_difference": -1.61, "mean_absolute_difference_as_percent_of_the_mean_size": 64.8, "mean_absolute_difference_in_changes_between_members_as_percent_of_their_mean_size": 39.9}, "rev-vdW-DF2 against r²SCAN+rVV10": {"on_each_member's_sign": {"agree": 3, "disagree": 0}, "on_each_pair's_order": {"agree": 3, "disagree": 0}, "mean_difference": -0.38, "mean_absolute_difference_as_percent_of_the_mean_size": 15.3, "mean_absolute_difference_in_changes_between_members_as_percent_of_their_mean_size": 19.0}, "HSE06 against r²SCAN+rVV10": {"on_each_member's_sign": {"agree": 3, "disagree": 0}, "on_each_pair's_order": {"agree": 3, "disagree": 0}, "mean_difference": -0.787, "mean_absolute_difference_as_percent_of_the_mean_size": 31.7, "mean_absolute_difference_in_changes_between_members_as_percent_of_their_mean_size": 15.1}}}]}